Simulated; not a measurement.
{"formula": "TlSi3BO8", "space_group": "P-1", "property": "band gap", "method": {"name": "HSE06, without phonons or spin–orbit coupling, but for the values that name the coupling", "program": "dft", "known_error": "In our tests on 56 compounds of Tl, Pb or Bi, HSE06 without spin–orbit coupling missed the measured gap by 0.5 eV on average, and was usually too wide."}, "notes": ["The change that spin–orbit coupling makes to the gap is from HSE06 made self-consistent with it.", "In our tests on 16 gaps under 4 eV, HSE06 with the coupling was 0.2 eV narrower than measured on average, and it can be 1 eV narrower in an ionic crystal.", "Coordinates of k are in the reciprocal axes of the conventional cell."], "structure": {"cell": {"a": 6.912, "b": 7.548, "c": 7.694, "alpha": 109.59, "beta": 104.15, "gamma": 107.52}, "sites": [["Tl", "2i", 0.1741, 0.2872, 0.2931], ["Si", "2i", 0.2043, 0.8067, 0.2052], ["Si", "2i", 0.3202, 0.8521, 0.6216], ["Si", "2i", 0.3433, 0.5977, 0.8641], ["B", "2i", 0.2248, 0.1978, 0.8275], ["O", "2i", 0.0134, 0.1561, 0.8582], ["O", "2i", 0.2135, 0.6419, 0.0127], ["O", "2i", 0.2025, 0.0006, 0.6829], ["O", "2i", 0.2288, 0.7283, 0.3786], ["O", "2i", 0.2713, 0.3523, 0.7518], ["O", "2i", 0.2604, 0.669, 0.6915], ["O", "2i", 0.3956, 0.2669, 0.0229], ["O", "2i", 0.4134, 0.0289, 0.2921]], "relaxed_in": "r²SCAN", "starting_structure": "a guess, made by putting other elements into another crystal's structure, and relaxing or resizing it with learned potentials"}, "values": {"band_gap_eV": 5.74, "gap_type": "direct", "valence_top_at": "zone-boundary point k = (0.5, 0, −0.5)", "conduction_bottom_at": "zone-boundary point k = (0.5, 0, −0.5)", "least_direct_gap_eV": 5.74, "band_gap_with_spin_orbit_eV": 5.51, "least_direct_gap_with_spin_orbit_eV": 5.51}, "ground_state": {"method": "r²SCAN", "program": "dft", "energy_above_hull_meV_per_atom": 5, "band_gap_eV": 4.81, "band_gap_with_spin_orbit_eV": 4.56, "magnetic_order": "none"}, "run_times": {"this_property": ["HSE06 single point with band energies, 2 runs (26 atoms): 21 s (18 k-points, bands at 2 k-points) and 35 s (3×3×3 k-mesh, bands at 8 k-points) on 16 vCPUs (Intel Xeon).", "HSE06+SOC single point with band energies (26 atoms, 18 k-points, bands at 2 k-points): 2.9 min on 32 vCPUs (Intel Xeon).", "Together these used 1.8 vCPU-hours."]}}